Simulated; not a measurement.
{"property": "nucleation of a metal on a surface: a small cluster, flat against heaped", "metal": "Sn", "atoms": 5, "substrate": "monolayer MoSe₂", "series": ["Sn clusters on monolayer MoSe₂, by the number of atoms", "Clusters of 5 atoms on monolayer MoSe₂, by the metal", "Clusters of 5 Sn atoms, by the substrate"], "slab": "It's one free-standing layer. Its cell has 48 atoms.", "method": "Plane-wave PAW DFT in our DFT code, with a dipole correction, a 2×2 k-mesh and 0.03 eV of Gaussian smearing, from which the energies are extrapolated to none. r²SCAN+rVV10 (cutoff 450 eV) chose the structures. PBEsol (420 eV) and rev-vdW-DF2 (420 eV) relaxed those again wherever they give a value, with no wider search. Each of these has its own lattice constant. In our DFT code each final energy had a search for lower electronic states with collinear spins, which doesn't try every magnetic order. There is no spin–orbit, zero-point or thermal term, and no vibrations were calculated. The free atom is in each method's lowest state, which needn't be the real atom's.", "search": "The learned potentials PET-MAD-S v1.6.0 and PET-OMat-S v1.0.0 (with D3) and a third one relaxed 470 random, grown and altered starts, and any that split or came within 4.3 Å of its periodic image was dropped. r²SCAN+rVV10 at 450 eV on a 1×1 k-mesh shifted off Γ began to relax 18 of their low structures, and went on with 7, of which 4 had the full settings. A potential also chose some of the relaxations' steps, but every structure here ends on DFT's own forces (at most 0.06 eV/Å, or 0.08 in the other relaxed methods).", "definitions": "A cluster is heaped if an atom sits on top of others, or stands over 1.2 Å above one and clearly further from the slab, so an upright one counts. Any other is called flat, and can be tilted, puckered or even three-dimensional. Either may be a saddle. One under which a bond of the slab has parted counts apart, as reacted. Reactions, alloying and defects weren't searched for. But for their difference, the energies are of the lower of flat and heaped, and a positive binding is a gain.", "known_errors": "This method missed our own marks against measurements. In r²SCAN+rVV10, dimers' binding on metals had a median error of 47% (0.09 eV; always guessing the measured median gives 34%), too strong in 6 of 14, with the right sign in 10 of 11 changes over 0.1 eV. Lone atoms' binding, nearly all on metals, had a median error of 26% (0.53 eV; always guessing the measured median gives 15%), too strong in 21 of 26, with the right sign in 48 of 62 changes over 0.1 eV. Whether the flat cluster of six is the lower gave the observed wetting in 50 of 59 pairs, and wrongly said 'wets' in 9 and 'does not wet' in 0, while guessing that metals alone are wetted gets 50. No nitride, silica or passivated face was among these. A search of twice the effort from another seed, on 25 random pairs of this sort, ended over 0.1 eV lower for 8 of 129 structures and as much higher for 1 (by at most 1.2 eV, or 11% of that one's binding against free atoms). It found 6 forms that the first hadn't, and missed 3. With a denser mesh (and a metal one layer thicker) or a wider sheet, the binding per atom of 12 clusters of four against free atoms moved by at most 0.09 eV (2%). Heaped less flat moved by at most 0.11 eV (10% of its mean size), but for one case whose new search missed the lowest heap, by 2.0 eV.", "doubts": ["Some of these results are doubtful; see the notes after them."], "energies_eV": {"heaped less flat, for the whole cluster (positive if flat is lower)": {"r²SCAN+rVV10": -0.79, "PBEsol": -0.83, "rev-vdW-DF2": -0.71}, "binding per atom, against lone adatoms": {"r²SCAN+rVV10": 1.53, "PBEsol": 1.7, "rev-vdW-DF2": 1.53}, "binding of the last atom, against a lone adatom": {"r²SCAN+rVV10": 2.08, "PBEsol": 2.35, "rev-vdW-DF2": 2.01}, "binding per atom, against free atoms": {"r²SCAN+rVV10": 2.65, "PBEsol": 2.82, "rev-vdW-DF2": 2.65}, "binding against two clusters, of 3 and 2 atoms": {"r²SCAN+rVV10": 2.65, "PBEsol": 2.68, "rev-vdW-DF2": 2.43}}, "agreement_on_the_sign": {"heaped less flat, for the whole cluster (positive if flat is lower)": "all 3 methods agree", "binding per atom, against lone adatoms": "all 3 methods agree"}, "structures_in_r²SCAN+rVV10": {"surface_cell_ang": [[13.22, 0.0], [6.61, 11.44]], "flat": {"shape": "planar", "raised_atoms": 0, "distances_between_neighbours_ang": [2.87, 2.87, 2.99, 3.0, 3.03, 3.04, 3.06], "each_atom's_nearest_in_the_slab_ang": ["Se 2.95", "Se 3.27", "Se 2.91", "Se 2.91", "Se 2.91"], "heights_over_the_clean_slab's_highest_atom_but_H_ang": [2.92, 3.2, 2.87, 2.87, 2.88], "largest_move_of_a_slab_atom_but_H_ang": 0.06, "bader_charge_e": 0.49, "atoms'_Hirshfeld_moments_muB": [0.0, 0.0, 0.0, 0.0, 0.0], "moment_of_the_cell_muB": 0.0, "highest_filled_and_lowest_empty_level_on_the_mesh_from_the_vacuum_eV": [-4.47, -4.17], "binding_within_the_cluster_lifted_off_and_frozen_eV": 11.18, "binding_of_that_frozen_cluster_to_the_slab_eV": 1.27, "distance_to_its_periodic_image_ang": 7.5, "atoms_from_its_middle_ang": ["Sn -1.55 -1.57 -0.03", "Sn 0.01 1.01 0.25", "Sn 1.50 -1.62 -0.08", "Sn -2.83 1.13 -0.07", "Sn 2.87 1.05 -0.07"], "nearest_slab_atoms_ang": ["Se 1.64 -1.55 -2.98", "Se -3.29 1.31 -2.94", "Se 3.27 1.31 -2.94", "Se -1.67 -1.55 -2.98", "Se -0.01 1.33 -3.00"]}, "heaped": {"shape": "three-dimensional", "raised_atoms": 3, "distances_between_neighbours_ang": [2.82, 2.82, 2.82, 2.82, 2.82, 2.83, 3.51, 3.77], "each_atom's_nearest_in_the_slab_ang": ["Se 3.06", "Se 4.51", "Se 3.41", "Se 4.47", "Se 6.40"], "heights_over_the_clean_slab's_highest_atom_but_H_ang": [2.9, 4.12, 3.04, 4.11, 6.32], "largest_move_of_a_slab_atom_but_H_ang": 0.01, "bader_charge_e": 0.19, "atoms'_Hirshfeld_moments_muB": [0.0, 0.0, 0.0, 0.0, 0.0], "moment_of_the_cell_muB": 0.0, "highest_filled_and_lowest_empty_level_on_the_mesh_from_the_vacuum_eV": [-5.18, -3.88], "binding_within_the_cluster_lifted_off_and_frozen_eV": 12.36, "binding_of_that_frozen_cluster_to_the_slab_eV": 0.89, "distance_to_its_periodic_image_ang": 9.7, "atoms_from_its_middle_ang": ["Sn -0.12 1.84 -1.20", "Sn -1.75 -0.11 0.02", "Sn 0.12 -1.92 -1.06", "Sn 1.75 0.11 0.01", "Sn 0.00 0.08 2.22"], "nearest_slab_atoms_ang": ["Se 0.01 0.93 -4.11", "Se 1.67 -1.93 -4.10", "Se -1.64 -1.93 -4.10"]}}, "lone_adatom": {"binding_against_the_free_atom_eV": {"r²SCAN+rVV10": 1.12, "PBEsol": 1.13, "rev-vdW-DF2": 1.12}, "in_r²SCAN+rVV10": {"each_atom's_nearest_in_the_slab_ang": ["Se 2.65"], "heights_over_the_clean_slab's_highest_atom_but_H_ang": [2.61], "largest_move_of_a_slab_atom_but_H_ang": 0.04, "bader_charge_e": 0.25, "atoms'_Hirshfeld_moments_muB": [1.4], "moment_of_the_cell_muB": 2.0, "highest_filled_and_lowest_empty_level_on_the_mesh_from_the_vacuum_eV": [-4.61, -3.78]}}, "free_atom's_unpaired_electrons": {"r²SCAN+rVV10": 2.0, "PBEsol": 2.0, "rev-vdW-DF2": 2.0, "HSE06+D3(BJ)": 2.0, "r²SCAN+rVV10 in VASP": 2.0}, "clean_slab_in_r²SCAN+rVV10": {"band_edges_from_the_vacuum_on_a_3x3_mesh_through_Gamma_eV": [-5.58, -4.01]}, "other_runs": "Those of the lone adatom, the clean slab and the other references are in this pair's record of two atoms, and each smaller cluster's in its own.", "notes_on_the_results": {"doubts": ["The program questioned the state or energy of the free atom in PBEsol (fractionally_occupied_shell) and the free atom in rev-vdW-DF2 (fractionally_occupied_shell)."]}, "run_times": ["relaxations with a learned potential, and not DFT, 5 runs (53 atoms): 1 to 14 s each on one shared H100.", "search for a cluster's structures on the learned potential PET-MAD-S v1.6.0 (53 atoms): 210 s on 8 vCPUs (Intel Xeon).", "search for a cluster's structures on the learned potential PET-OMat-S v1.0.0 (53 atoms): 238 s on 8 vCPUs (AMD EPYC).", "r²SCAN+rVV10 points of a first look at a cluster, in our DFT code, 6 runs (53 atoms): 11 to 22 s each on one H100.", "r²SCAN+rVV10 points of a first look at a cluster (first steps chosen on PET-MAD-S v1.6.0, corrected to them), in our DFT code, 8 runs (53 atoms): 17 to 29 s each on one H100.", "r²SCAN+rVV10 points of a first look at a cluster (first steps chosen on PET-OMat-S v1.0.0, corrected to them), in our DFT code, 4 runs (53 atoms): 16 to 24 s each on one H100.", "r²SCAN+rVV10 points that relax a cluster, in our DFT code, 3 runs (53 atoms): 9 to 13 s each on one H100.", "r²SCAN+rVV10 points that relax a cluster (first steps chosen on PET-OMat-S v1.0.0, corrected to them), in our DFT code (53 atoms): 18 s on one H100.", "r²SCAN+rVV10 points that relax a cluster (first steps chosen on PET-MAD-S v1.6.0, corrected to them), in our DFT code, 2 runs (53 atoms): 20 to 24 s each on one H100.", "r²SCAN+rVV10 points that relax a cluster, with the search for lower states (first steps chosen on PET-OMat-S v1.0.0, corrected to them), in our DFT code (53 atoms): 41 s on one H100.", "r²SCAN+rVV10 points that relax a cluster, with the search for lower states, in our DFT code (53 atoms): 28 s on one H100.", "r²SCAN+rVV10 points that relax a cluster, with the search for lower states (first steps chosen on PET-MAD-S v1.6.0, corrected to them), in our DFT code, 2 runs (53 atoms): 28 to 32 s each on one H100.", "PBEsol points that relax a cluster, with the search for lower states (first steps chosen on PET-OMat-S v1.0.0, corrected to them), in our DFT code (53 atoms): 31 s on one H100.", "rev-vdW-DF2 points that relax a cluster, with the search for lower states (first steps chosen on PET-OMat-S v1.0.0, corrected to them), in our DFT code (53 atoms): 21 s on one H100.", "r²SCAN+rVV10 single points of a cluster lifted off its slab, with the search for lower states, in our DFT code, 2 runs (5 atoms): 10 to 14 s each on one H100.", "PBEsol points that relax a cluster, with the search for lower states (first steps chosen on PET-MAD-S v1.6.0, corrected to them), in our DFT code (53 atoms): 27 s on one H100.", "rev-vdW-DF2 points that relax a cluster, with the search for lower states (first steps chosen on PET-MAD-S v1.6.0, corrected to them), in our DFT code (53 atoms): 31 s on one H100."]}